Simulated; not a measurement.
{"series": "Thermal ALD from Ir(acac)(CO)2 and CH3OH", "what_changes": "the film or its face", "about": "These values are gathered from the members' own records, and the series may have further members that aren't given here. A pair of members is compared in the methods that have both. The methods disagree on it if two put it in opposite orders, each by more than any stated margin, and it's otherwise too close to tell if one is within that margin. Signs are counted likewise. A percentage is null where the mean size is within the margin. Agreement between methods doesn't show that they're right.", "quantities": [{"quantity": "the lowest temperature at which the precursor by itself goes on depositing its metal, or a carbide, nitride, oxide or phosphide of it, in K", "methods_and_checks": ["Our own mean-field simulations of thermal ALD on one face of the film, every 25 °C from 50 to 650 °C, with rate constants from plane-wave DFT: rev-vdW-DF2's structures and vibrations, and each functional's single points. Doses are 10 Pa of the precursor for 2 s and 100 Pa of each co-reactant for 10 s. optB88-vdW is close kin to rev-vdW-DF2, and RPBE has no dispersion, which can give a molecule a false barrier to landing. The model has only the film's own surface and buries free carbon only where a quantity says so, so it can miss the decomposition that ends a real window. It assumes that by-products never return, so that an uphill cycle can run, that a dose of Si or B limits itself, and that just one layer of a compound film can react in a cycle, and mixes freely. It also assumes that H and a co-reactant's own species don't crowd the precursor's, though in DFT's layers they do. Many windows rest on that, so a note gives rev-vdW-DF2's value with shared crowding where it differs. Each cycle has its own list of steps, whose choice can change a carbon-bearing precursor's growth hundreds of times, and decide whether there is any. A full layer can jam, since a step's products need their whole size in it, which can give a false lack of growth. Growth can be very sensitive to those sizes: making one residue 7% smaller cut one cycle's a hundredfold, and giving fragments that differ only in H their own sizes, in place of one, moved some onsets by over 200 K, in several functionals alike. Growth counts as the film's where it's near its composition, the precursor doesn't go on depositing with its residues, and no one foreign solid stays favoured, with over one atom a nm² of its foreign elements on the face, through all the doses (in unlimited growth, the precursor's) of the last cycle, or of most of the last ones where they swing. One usually is after some dose, so a real film may be impure. Growth doesn't count as self-limited where a longer dose of the precursor, or of a co-reactant with Al or Zn, was found to raise the deposit steeply, to several layers. All four functionals put every checked deposition from a halide, a carbonyl or RuO4 too far uphill, by about half of its enthalpy's mean size, so a lack of growth, or etching, may be false even where they agree. This model missed our pass mark against published processes (70% of each outcome right, and temperatures within 50 K, better than guessing their median and 75% in order). So did an earlier version, whose cases guided its changes. It ran at its own doses, on flat faces, and is fitted to no case, but wasn't built blind to any. Growth counted, self-limited or not, at any temperature that the paper tried, unless one foreign solid stayed favoured. The figures are rev-vdW-DF2's. Its new cases are too few for a pass. Of 6 processes that grew the metal, it grew it in 3, but all of those are just old cases with one more dose. In 6 that grew an oxide or a nitride, it grew no metal, but nothing else either. For 7 precursors, its temperatures of decomposition were a mean 219 K from the published ones (42% of the absolute temperature; +162 K with its sign), or 120 K (23%; +40 K) if their carbon can become graphite, against 85 K for guessing their median. Many of the published ones are only upper bounds, and one is disputed. On the old cases, which are no test of the changes, it grew the metal in 19 of the 24 that did (RPBE in 4, and rev-vdW-DF2 in 2 if every adsorbate crowds every other), and wrongly in 3 of the 11 that didn't. It was off by 78 K (16%; +58 K) in 18 lowest reported temperatures of growth, against 47 K for guessing, and by 267 K (50%; +255 K) in 8 of decomposition, or 126 K (24%; +37 K) with graphite, against 86 K. Temperatures outside 50 to 650 °C count as those ends, and without graphite 9 of the 15 precursors didn't decompose below 650 °C. Most of the processes that grew the metal burn the ligands of Ru, Rh or Ir, and none confirms the model's growth from a chloride, or of a silicide or an aluminide. The model also missed our pass mark on published processes for Co, Cu, Ni, Pt, W and four nitrides, with no silicide or aluminide among them. They were listed beforehand, but the model was then changed after runs on closely related cycles, and a few weren't calculated. In rev-vdW-DF2 it grew the metal in 13 of 15 that did (7 if every adsorbate crowds every other, and 4 in RPBE), though two of those were only a Cu precursor's own decomposition. The count stayed at 13 until more of nitrogen's steps were added, which made it 14, but that came after these results had been seen, so the gain is no test. It grew the metal in just 2 of 12 more that had been set aside as poorer tests. It grew a conducting nitride in 2 of 10 that did, and only from 450 °C. Of 28 that gave an oxide, another nitride or nothing, it wrongly grew the conductor in 11 (4 with that crowding), and nothing in 14. With O₂ or O₃ as the only co-reactant, all 12 processes of Co, Cu, Ni and W really gave oxides, but it gave the metal in 7. It was off by a mean 122 K (23% of the absolute temperature; +89 K with its sign) in 11 lowest reported temperatures of growth, most of all on the nitrides, against 79 K for guessing their median. In 11 temperatures of decomposition, many only bounds and none on Cu or Ni, it was off by 264 K (51%; +264 K), or 135 K (26%; +84 K) with graphite, against 66 K. Those figures count as 650 °C the 2 that didn't grow below that, and the 7 that didn't decompose (1 with graphite)."], "members": [{"member": "Ir(100)", "note": "No temperature can be given in rev-vdW-DF2, r²SCAN+rVV10, optB88-vdW and RPBE. The precursor's carbon has no sink in the model's main runs, so any that stays shuts the face, and limits the growth by assumption. A lack of deposition by the precursor alone, or a window's upper end, is therefore no sign that it's stable. In the other limit, if its carbon can also become graphite with no barrier, which may be too easy, the precursor alone first goes on depositing at 175 °C in rev-vdW-DF2. Only bare C atoms and chains become graphite, so any other fragments can jam the face, and delay that by over 100 K."}, {"member": "Ir(111)", "note": "No temperature can be given in RPBE. The precursor's carbon has no sink in the model's main runs, so any that stays shuts the face, and limits the growth by assumption. A lack of deposition by the precursor alone, or a window's upper end, is therefore no sign that it's stable. In the other limit, if its carbon can also become graphite with no barrier, which may be too easy, the precursor alone first goes on depositing at 175 °C in rev-vdW-DF2. Only bare C atoms and chains become graphite, so any other fragments can jam the face, and delay that by over 100 K.", "rev-vdW-DF2": 573.0, "r²SCAN+rVV10": 598.0, "optB88-vdW": 573.0}, {"member": "Ir(211)", "note": "No temperature can be given in RPBE. With shared crowding, 648 K. In the model all sites are alike, and each fragment and top has the best place that was found, so on this face every site can act as the step's edge, and the terraces have no paths of their own. As the precursor lands, a ligand already lets go of much of its hold on the metal, so its binding includes that, and its first barriers aren't those of the whole molecule. Whether a search finds such a form is partly chance, and can make similar precursors' binding differ by over 2 eV. The precursor's carbon has no sink in the model's main runs, so any that stays shuts the face, and limits the growth by assumption. A lack of deposition by the precursor alone, or a window's upper end, is therefore no sign that it's stable. In the other limit, if its carbon can also become graphite with no barrier, which may be too easy, the precursor alone first goes on depositing at 200 °C in rev-vdW-DF2. Only bare C atoms and chains become graphite, so any other fragments can jam the face, and delay that by over 100 K.", "rev-vdW-DF2": 898.0, "r²SCAN+rVV10": 823.0, "optB88-vdW": 523.0}], "agreement": {"margin": 25.0, "all methods": {"on_each_member's_sign": {"agree": 2, "disagree": 0}, "on_each_pair's_order": {"agree": 0, "disagree": 1}}, "r²SCAN+rVV10 against rev-vdW-DF2": {"on_each_member's_sign": {"agree": 2, "disagree": 0}, "on_each_pair's_order": {"agree": 1, "disagree": 0}, "mean_difference": -25.0, "mean_absolute_difference_as_percent_of_the_mean_size": 6.8, "mean_absolute_difference_in_changes_between_members_as_percent_of_their_mean_size": 30.8}, "optB88-vdW against rev-vdW-DF2": {"on_each_member's_sign": {"agree": 2, "disagree": 0}, "on_each_pair's_order": {"agree": 0, "disagree": 1}, "mean_difference": -188.0, "mean_absolute_difference_as_percent_of_the_mean_size": 25.5, "mean_absolute_difference_in_changes_between_members_as_percent_of_their_mean_size": 115.4}}}, {"quantity": "the lowest temperature at which one dose of the precursor by itself leaves a C atom a nm² in broken ligands, in K", "methods_and_checks": ["Our own mean-field simulations of thermal ALD on one face of the film, every 25 °C from 50 to 650 °C, with rate constants from plane-wave DFT: rev-vdW-DF2's structures and vibrations, and each functional's single points. Doses are 10 Pa of the precursor for 2 s and 100 Pa of each co-reactant for 10 s. optB88-vdW is close kin to rev-vdW-DF2, and RPBE has no dispersion, which can give a molecule a false barrier to landing. The model has only the film's own surface and buries free carbon only where a quantity says so, so it can miss the decomposition that ends a real window. It assumes that by-products never return, so that an uphill cycle can run, that a dose of Si or B limits itself, and that just one layer of a compound film can react in a cycle, and mixes freely. It also assumes that H and a co-reactant's own species don't crowd the precursor's, though in DFT's layers they do. Many windows rest on that, so a note gives rev-vdW-DF2's value with shared crowding where it differs. Each cycle has its own list of steps, whose choice can change a carbon-bearing precursor's growth hundreds of times, and decide whether there is any. A full layer can jam, since a step's products need their whole size in it, which can give a false lack of growth. Growth can be very sensitive to those sizes: making one residue 7% smaller cut one cycle's a hundredfold, and giving fragments that differ only in H their own sizes, in place of one, moved some onsets by over 200 K, in several functionals alike. Growth counts as the film's where it's near its composition, the precursor doesn't go on depositing with its residues, and no one foreign solid stays favoured, with over one atom a nm² of its foreign elements on the face, through all the doses (in unlimited growth, the precursor's) of the last cycle, or of most of the last ones where they swing. One usually is after some dose, so a real film may be impure. Growth doesn't count as self-limited where a longer dose of the precursor, or of a co-reactant with Al or Zn, was found to raise the deposit steeply, to several layers. All four functionals put every checked deposition from a halide, a carbonyl or RuO4 too far uphill, by about half of its enthalpy's mean size, so a lack of growth, or etching, may be false even where they agree. This model missed our pass mark against published processes (70% of each outcome right, and temperatures within 50 K, better than guessing their median and 75% in order). So did an earlier version, whose cases guided its changes. It ran at its own doses, on flat faces, and is fitted to no case, but wasn't built blind to any. Growth counted, self-limited or not, at any temperature that the paper tried, unless one foreign solid stayed favoured. The figures are rev-vdW-DF2's. Its new cases are too few for a pass. Of 6 processes that grew the metal, it grew it in 3, but all of those are just old cases with one more dose. In 6 that grew an oxide or a nitride, it grew no metal, but nothing else either. For 7 precursors, its temperatures of decomposition were a mean 219 K from the published ones (42% of the absolute temperature; +162 K with its sign), or 120 K (23%; +40 K) if their carbon can become graphite, against 85 K for guessing their median. Many of the published ones are only upper bounds, and one is disputed. On the old cases, which are no test of the changes, it grew the metal in 19 of the 24 that did (RPBE in 4, and rev-vdW-DF2 in 2 if every adsorbate crowds every other), and wrongly in 3 of the 11 that didn't. It was off by 78 K (16%; +58 K) in 18 lowest reported temperatures of growth, against 47 K for guessing, and by 267 K (50%; +255 K) in 8 of decomposition, or 126 K (24%; +37 K) with graphite, against 86 K. Temperatures outside 50 to 650 °C count as those ends, and without graphite 9 of the 15 precursors didn't decompose below 650 °C. Most of the processes that grew the metal burn the ligands of Ru, Rh or Ir, and none confirms the model's growth from a chloride, or of a silicide or an aluminide. The model also missed our pass mark on published processes for Co, Cu, Ni, Pt, W and four nitrides, with no silicide or aluminide among them. They were listed beforehand, but the model was then changed after runs on closely related cycles, and a few weren't calculated. In rev-vdW-DF2 it grew the metal in 13 of 15 that did (7 if every adsorbate crowds every other, and 4 in RPBE), though two of those were only a Cu precursor's own decomposition. The count stayed at 13 until more of nitrogen's steps were added, which made it 14, but that came after these results had been seen, so the gain is no test. It grew the metal in just 2 of 12 more that had been set aside as poorer tests. It grew a conducting nitride in 2 of 10 that did, and only from 450 °C. Of 28 that gave an oxide, another nitride or nothing, it wrongly grew the conductor in 11 (4 with that crowding), and nothing in 14. With O₂ or O₃ as the only co-reactant, all 12 processes of Co, Cu, Ni and W really gave oxides, but it gave the metal in 7. It was off by a mean 122 K (23% of the absolute temperature; +89 K with its sign) in 11 lowest reported temperatures of growth, most of all on the nitrides, against 79 K for guessing their median. In 11 temperatures of decomposition, many only bounds and none on Cu or Ni, it was off by 264 K (51%; +264 K), or 135 K (26%; +84 K) with graphite, against 66 K. Those figures count as 650 °C the 2 that didn't grow below that, and the 7 that didn't decompose (1 with graphite)."], "members": [{"member": "Ir(100)", "note": "Perhaps lower in rev-vdW-DF2, r²SCAN+rVV10, optB88-vdW and RPBE. The precursor's carbon has no sink in the model's main runs, so any that stays shuts the face, and limits the growth by assumption. A lack of deposition by the precursor alone, or a window's upper end, is therefore no sign that it's stable. In the other limit, if its carbon can also become graphite with no barrier, which may be too easy, the precursor alone first goes on depositing at 175 °C in rev-vdW-DF2. Only bare C atoms and chains become graphite, so any other fragments can jam the face, and delay that by over 100 K.", "rev-vdW-DF2": 323.0, "r²SCAN+rVV10": 323.0, "optB88-vdW": 323.0, "RPBE": 323.0}, {"member": "Ir(111)", "note": "None up to 923 K in RPBE. Perhaps lower in rev-vdW-DF2, r²SCAN+rVV10 and optB88-vdW. The precursor's carbon has no sink in the model's main runs, so any that stays shuts the face, and limits the growth by assumption. A lack of deposition by the precursor alone, or a window's upper end, is therefore no sign that it's stable. In the other limit, if its carbon can also become graphite with no barrier, which may be too easy, the precursor alone first goes on depositing at 175 °C in rev-vdW-DF2. Only bare C atoms and chains become graphite, so any other fragments can jam the face, and delay that by over 100 K.", "rev-vdW-DF2": 323.0, "r²SCAN+rVV10": 323.0, "optB88-vdW": 323.0}, {"member": "Ir(211)", "note": "Perhaps lower in rev-vdW-DF2, r²SCAN+rVV10, optB88-vdW and RPBE. In the model all sites are alike, and each fragment and top has the best place that was found, so on this face every site can act as the step's edge, and the terraces have no paths of their own. As the precursor lands, a ligand already lets go of much of its hold on the metal, so its binding includes that, and its first barriers aren't those of the whole molecule. Whether a search finds such a form is partly chance, and can make similar precursors' binding differ by over 2 eV. The precursor's carbon has no sink in the model's main runs, so any that stays shuts the face, and limits the growth by assumption. A lack of deposition by the precursor alone, or a window's upper end, is therefore no sign that it's stable. In the other limit, if its carbon can also become graphite with no barrier, which may be too easy, the precursor alone first goes on depositing at 200 °C in rev-vdW-DF2. Only bare C atoms and chains become graphite, so any other fragments can jam the face, and delay that by over 100 K.", "rev-vdW-DF2": 323.0, "r²SCAN+rVV10": 323.0, "optB88-vdW": 323.0, "RPBE": 323.0}], "agreement": {"margin": 25.0, "all methods but RPBE": {"on_each_member's_sign": {"agree": 3, "disagree": 0}, "on_each_pair's_order": {"agree": 0, "disagree": 0, "too_close_to_tell": 3}}, "all methods": {"on_each_member's_sign": {"agree": 3, "disagree": 0}, "on_each_pair's_order": {"agree": 0, "disagree": 0, "too_close_to_tell": 3}}, "r²SCAN+rVV10 against rev-vdW-DF2": {"on_each_member's_sign": {"agree": 3, "disagree": 0}, "on_each_pair's_order": {"agree": 0, "disagree": 0, "too_close_to_tell": 3}, "mean_difference": 0.0, "mean_absolute_difference_as_percent_of_the_mean_size": 0.0, "mean_absolute_difference_in_changes_between_members_as_percent_of_their_mean_size": null}, "optB88-vdW against rev-vdW-DF2": {"on_each_member's_sign": {"agree": 3, "disagree": 0}, "on_each_pair's_order": {"agree": 0, "disagree": 0, "too_close_to_tell": 3}, "mean_difference": 0.0, "mean_absolute_difference_as_percent_of_the_mean_size": 0.0, "mean_absolute_difference_in_changes_between_members_as_percent_of_their_mean_size": null}, "RPBE against rev-vdW-DF2": {"on_each_member's_sign": {"agree": 2, "disagree": 0}, "on_each_pair's_order": {"agree": 0, "disagree": 0, "too_close_to_tell": 1}, "mean_difference": 0.0, "mean_absolute_difference_as_percent_of_the_mean_size": 0.0, "mean_absolute_difference_in_changes_between_members_as_percent_of_their_mean_size": null}}}, {"quantity": "the lowest temperature at which the precursor by itself goes on depositing if its carbon can also become graphite with no barrier, in K", "methods_and_checks": ["Our own mean-field simulations of thermal ALD on one face of the film, every 25 °C from 50 to 650 °C, with rate constants from plane-wave DFT: rev-vdW-DF2's structures and vibrations, and each functional's single points. Doses are 10 Pa of the precursor for 2 s and 100 Pa of each co-reactant for 10 s. optB88-vdW is close kin to rev-vdW-DF2, and RPBE has no dispersion, which can give a molecule a false barrier to landing. The model has only the film's own surface and buries free carbon only where a quantity says so, so it can miss the decomposition that ends a real window. It assumes that by-products never return, so that an uphill cycle can run, that a dose of Si or B limits itself, and that just one layer of a compound film can react in a cycle, and mixes freely. It also assumes that H and a co-reactant's own species don't crowd the precursor's, though in DFT's layers they do. Many windows rest on that, so a note gives rev-vdW-DF2's value with shared crowding where it differs. Each cycle has its own list of steps, whose choice can change a carbon-bearing precursor's growth hundreds of times, and decide whether there is any. A full layer can jam, since a step's products need their whole size in it, which can give a false lack of growth. Growth can be very sensitive to those sizes: making one residue 7% smaller cut one cycle's a hundredfold, and giving fragments that differ only in H their own sizes, in place of one, moved some onsets by over 200 K, in several functionals alike. Growth counts as the film's where it's near its composition, the precursor doesn't go on depositing with its residues, and no one foreign solid stays favoured, with over one atom a nm² of its foreign elements on the face, through all the doses (in unlimited growth, the precursor's) of the last cycle, or of most of the last ones where they swing. One usually is after some dose, so a real film may be impure. Growth doesn't count as self-limited where a longer dose of the precursor, or of a co-reactant with Al or Zn, was found to raise the deposit steeply, to several layers. All four functionals put every checked deposition from a halide, a carbonyl or RuO4 too far uphill, by about half of its enthalpy's mean size, so a lack of growth, or etching, may be false even where they agree. This model missed our pass mark against published processes (70% of each outcome right, and temperatures within 50 K, better than guessing their median and 75% in order). So did an earlier version, whose cases guided its changes. It ran at its own doses, on flat faces, and is fitted to no case, but wasn't built blind to any. Growth counted, self-limited or not, at any temperature that the paper tried, unless one foreign solid stayed favoured. The figures are rev-vdW-DF2's. Its new cases are too few for a pass. Of 6 processes that grew the metal, it grew it in 3, but all of those are just old cases with one more dose. In 6 that grew an oxide or a nitride, it grew no metal, but nothing else either. For 7 precursors, its temperatures of decomposition were a mean 219 K from the published ones (42% of the absolute temperature; +162 K with its sign), or 120 K (23%; +40 K) if their carbon can become graphite, against 85 K for guessing their median. Many of the published ones are only upper bounds, and one is disputed. On the old cases, which are no test of the changes, it grew the metal in 19 of the 24 that did (RPBE in 4, and rev-vdW-DF2 in 2 if every adsorbate crowds every other), and wrongly in 3 of the 11 that didn't. It was off by 78 K (16%; +58 K) in 18 lowest reported temperatures of growth, against 47 K for guessing, and by 267 K (50%; +255 K) in 8 of decomposition, or 126 K (24%; +37 K) with graphite, against 86 K. Temperatures outside 50 to 650 °C count as those ends, and without graphite 9 of the 15 precursors didn't decompose below 650 °C. Most of the processes that grew the metal burn the ligands of Ru, Rh or Ir, and none confirms the model's growth from a chloride, or of a silicide or an aluminide. The model also missed our pass mark on published processes for Co, Cu, Ni, Pt, W and four nitrides, with no silicide or aluminide among them. They were listed beforehand, but the model was then changed after runs on closely related cycles, and a few weren't calculated. In rev-vdW-DF2 it grew the metal in 13 of 15 that did (7 if every adsorbate crowds every other, and 4 in RPBE), though two of those were only a Cu precursor's own decomposition. The count stayed at 13 until more of nitrogen's steps were added, which made it 14, but that came after these results had been seen, so the gain is no test. It grew the metal in just 2 of 12 more that had been set aside as poorer tests. It grew a conducting nitride in 2 of 10 that did, and only from 450 °C. Of 28 that gave an oxide, another nitride or nothing, it wrongly grew the conductor in 11 (4 with that crowding), and nothing in 14. With O₂ or O₃ as the only co-reactant, all 12 processes of Co, Cu, Ni and W really gave oxides, but it gave the metal in 7. It was off by a mean 122 K (23% of the absolute temperature; +89 K with its sign) in 11 lowest reported temperatures of growth, most of all on the nitrides, against 79 K for guessing their median. In 11 temperatures of decomposition, many only bounds and none on Cu or Ni, it was off by 264 K (51%; +264 K), or 135 K (26%; +84 K) with graphite, against 66 K. Those figures count as 650 °C the 2 that didn't grow below that, and the 7 that didn't decompose (1 with graphite)."], "members": [{"member": "Ir(100)", "note": "With shared crowding, 473 K. The precursor's carbon has no sink in the model's main runs, so any that stays shuts the face, and limits the growth by assumption. A lack of deposition by the precursor alone, or a window's upper end, is therefore no sign that it's stable. In the other limit, if its carbon can also become graphite with no barrier, which may be too easy, the precursor alone first goes on depositing at 175 °C in rev-vdW-DF2. Only bare C atoms and chains become graphite, so any other fragments can jam the face, and delay that by over 100 K.", "rev-vdW-DF2": 448.0, "r²SCAN+rVV10": 448.0, "optB88-vdW": 473.0, "RPBE": 448.0}, {"member": "Ir(111)", "note": "The precursor's carbon has no sink in the model's main runs, so any that stays shuts the face, and limits the growth by assumption. A lack of deposition by the precursor alone, or a window's upper end, is therefore no sign that it's stable. In the other limit, if its carbon can also become graphite with no barrier, which may be too easy, the precursor alone first goes on depositing at 175 °C in rev-vdW-DF2. Only bare C atoms and chains become graphite, so any other fragments can jam the face, and delay that by over 100 K.", "rev-vdW-DF2": 448.0, "r²SCAN+rVV10": 473.0, "optB88-vdW": 448.0, "RPBE": 523.0}, {"member": "Ir(211)", "note": "In the model all sites are alike, and each fragment and top has the best place that was found, so on this face every site can act as the step's edge, and the terraces have no paths of their own. As the precursor lands, a ligand already lets go of much of its hold on the metal, so its binding includes that, and its first barriers aren't those of the whole molecule. Whether a search finds such a form is partly chance, and can make similar precursors' binding differ by over 2 eV. The precursor's carbon has no sink in the model's main runs, so any that stays shuts the face, and limits the growth by assumption. A lack of deposition by the precursor alone, or a window's upper end, is therefore no sign that it's stable. In the other limit, if its carbon can also become graphite with no barrier, which may be too easy, the precursor alone first goes on depositing at 200 °C in rev-vdW-DF2. Only bare C atoms and chains become graphite, so any other fragments can jam the face, and delay that by over 100 K.", "rev-vdW-DF2": 473.0, "r²SCAN+rVV10": 498.0, "optB88-vdW": 498.0, "RPBE": 448.0}], "agreement": {"margin": 25.0, "all methods but RPBE": {"on_each_member's_sign": {"agree": 3, "disagree": 0}, "on_each_pair's_order": {"agree": 0, "disagree": 0, "too_close_to_tell": 3}}, "all methods": {"on_each_member's_sign": {"agree": 3, "disagree": 0}, "on_each_pair's_order": {"agree": 0, "disagree": 1, "too_close_to_tell": 2}}, "r²SCAN+rVV10 against rev-vdW-DF2": {"on_each_member's_sign": {"agree": 3, "disagree": 0}, "on_each_pair's_order": {"agree": 0, "disagree": 0, "too_close_to_tell": 3}, "mean_difference": 16.7, "mean_absolute_difference_as_percent_of_the_mean_size": 3.7, "mean_absolute_difference_in_changes_between_members_as_percent_of_their_mean_size": null}, "optB88-vdW against rev-vdW-DF2": {"on_each_member's_sign": {"agree": 3, "disagree": 0}, "on_each_pair's_order": {"agree": 0, "disagree": 0, "too_close_to_tell": 3}, "mean_difference": 16.7, "mean_absolute_difference_as_percent_of_the_mean_size": 3.7, "mean_absolute_difference_in_changes_between_members_as_percent_of_their_mean_size": null}, "RPBE against rev-vdW-DF2": {"on_each_member's_sign": {"agree": 3, "disagree": 0}, "on_each_pair's_order": {"agree": 0, "disagree": 0, "too_close_to_tell": 3}, "mean_difference": 16.7, "mean_absolute_difference_as_percent_of_the_mean_size": 7.3, "mean_absolute_difference_in_changes_between_members_as_percent_of_their_mean_size": null}}}, {"quantity": "the width of the film's window of self-limited growth up to 400 °C, in K (25 for each temperature in it)", "methods_and_checks": ["Our own mean-field simulations of thermal ALD on one face of the film, every 25 °C from 50 to 650 °C, with rate constants from plane-wave DFT: rev-vdW-DF2's structures and vibrations, and each functional's single points. Doses are 10 Pa of the precursor for 2 s and 100 Pa of each co-reactant for 10 s. optB88-vdW is close kin to rev-vdW-DF2, and RPBE has no dispersion, which can give a molecule a false barrier to landing. The model has only the film's own surface and buries free carbon only where a quantity says so, so it can miss the decomposition that ends a real window. It assumes that by-products never return, so that an uphill cycle can run, that a dose of Si or B limits itself, and that just one layer of a compound film can react in a cycle, and mixes freely. It also assumes that H and a co-reactant's own species don't crowd the precursor's, though in DFT's layers they do. Many windows rest on that, so a note gives rev-vdW-DF2's value with shared crowding where it differs. Each cycle has its own list of steps, whose choice can change a carbon-bearing precursor's growth hundreds of times, and decide whether there is any. A full layer can jam, since a step's products need their whole size in it, which can give a false lack of growth. Growth can be very sensitive to those sizes: making one residue 7% smaller cut one cycle's a hundredfold, and giving fragments that differ only in H their own sizes, in place of one, moved some onsets by over 200 K, in several functionals alike. Growth counts as the film's where it's near its composition, the precursor doesn't go on depositing with its residues, and no one foreign solid stays favoured, with over one atom a nm² of its foreign elements on the face, through all the doses (in unlimited growth, the precursor's) of the last cycle, or of most of the last ones where they swing. One usually is after some dose, so a real film may be impure. Growth doesn't count as self-limited where a longer dose of the precursor, or of a co-reactant with Al or Zn, was found to raise the deposit steeply, to several layers. All four functionals put every checked deposition from a halide, a carbonyl or RuO4 too far uphill, by about half of its enthalpy's mean size, so a lack of growth, or etching, may be false even where they agree. This model missed our pass mark against published processes (70% of each outcome right, and temperatures within 50 K, better than guessing their median and 75% in order). So did an earlier version, whose cases guided its changes. It ran at its own doses, on flat faces, and is fitted to no case, but wasn't built blind to any. Growth counted, self-limited or not, at any temperature that the paper tried, unless one foreign solid stayed favoured. The figures are rev-vdW-DF2's. Its new cases are too few for a pass. Of 6 processes that grew the metal, it grew it in 3, but all of those are just old cases with one more dose. In 6 that grew an oxide or a nitride, it grew no metal, but nothing else either. For 7 precursors, its temperatures of decomposition were a mean 219 K from the published ones (42% of the absolute temperature; +162 K with its sign), or 120 K (23%; +40 K) if their carbon can become graphite, against 85 K for guessing their median. Many of the published ones are only upper bounds, and one is disputed. On the old cases, which are no test of the changes, it grew the metal in 19 of the 24 that did (RPBE in 4, and rev-vdW-DF2 in 2 if every adsorbate crowds every other), and wrongly in 3 of the 11 that didn't. It was off by 78 K (16%; +58 K) in 18 lowest reported temperatures of growth, against 47 K for guessing, and by 267 K (50%; +255 K) in 8 of decomposition, or 126 K (24%; +37 K) with graphite, against 86 K. Temperatures outside 50 to 650 °C count as those ends, and without graphite 9 of the 15 precursors didn't decompose below 650 °C. Most of the processes that grew the metal burn the ligands of Ru, Rh or Ir, and none confirms the model's growth from a chloride, or of a silicide or an aluminide. The model also missed our pass mark on published processes for Co, Cu, Ni, Pt, W and four nitrides, with no silicide or aluminide among them. They were listed beforehand, but the model was then changed after runs on closely related cycles, and a few weren't calculated. In rev-vdW-DF2 it grew the metal in 13 of 15 that did (7 if every adsorbate crowds every other, and 4 in RPBE), though two of those were only a Cu precursor's own decomposition. The count stayed at 13 until more of nitrogen's steps were added, which made it 14, but that came after these results had been seen, so the gain is no test. It grew the metal in just 2 of 12 more that had been set aside as poorer tests. It grew a conducting nitride in 2 of 10 that did, and only from 450 °C. Of 28 that gave an oxide, another nitride or nothing, it wrongly grew the conductor in 11 (4 with that crowding), and nothing in 14. With O₂ or O₃ as the only co-reactant, all 12 processes of Co, Cu, Ni and W really gave oxides, but it gave the metal in 7. It was off by a mean 122 K (23% of the absolute temperature; +89 K with its sign) in 11 lowest reported temperatures of growth, most of all on the nitrides, against 79 K for guessing their median. In 11 temperatures of decomposition, many only bounds and none on Cu or Ni, it was off by 264 K (51%; +264 K), or 135 K (26%; +84 K) with graphite, against 66 K. Those figures count as 650 °C the 2 that didn't grow below that, and the 7 that didn't decompose (1 with graphite)."], "members": [{"member": "Ir(100)", "note": "The precursor's carbon has no sink in the model's main runs, so any that stays shuts the face, and limits the growth by assumption. A lack of deposition by the precursor alone, or a window's upper end, is therefore no sign that it's stable. In the other limit, if its carbon can also become graphite with no barrier, which may be too easy, the precursor alone first goes on depositing at 175 °C in rev-vdW-DF2. Only bare C atoms and chains become graphite, so any other fragments can jam the face, and delay that by over 100 K.", "rev-vdW-DF2": 0.0, "r²SCAN+rVV10": 0.0, "optB88-vdW": 0.0, "RPBE": 0.0}, {"member": "Ir(111)", "note": "The precursor's carbon has no sink in the model's main runs, so any that stays shuts the face, and limits the growth by assumption. A lack of deposition by the precursor alone, or a window's upper end, is therefore no sign that it's stable. In the other limit, if its carbon can also become graphite with no barrier, which may be too easy, the precursor alone first goes on depositing at 175 °C in rev-vdW-DF2. Only bare C atoms and chains become graphite, so any other fragments can jam the face, and delay that by over 100 K.", "rev-vdW-DF2": 0.0, "r²SCAN+rVV10": 0.0, "optB88-vdW": 0.0, "RPBE": 0.0}, {"member": "Ir(211)", "note": "In the model all sites are alike, and each fragment and top has the best place that was found, so on this face every site can act as the step's edge, and the terraces have no paths of their own. As the precursor lands, a ligand already lets go of much of its hold on the metal, so its binding includes that, and its first barriers aren't those of the whole molecule. Whether a search finds such a form is partly chance, and can make similar precursors' binding differ by over 2 eV. The precursor's carbon has no sink in the model's main runs, so any that stays shuts the face, and limits the growth by assumption. A lack of deposition by the precursor alone, or a window's upper end, is therefore no sign that it's stable. In the other limit, if its carbon can also become graphite with no barrier, which may be too easy, the precursor alone first goes on depositing at 200 °C in rev-vdW-DF2. Only bare C atoms and chains become graphite, so any other fragments can jam the face, and delay that by over 100 K.", "rev-vdW-DF2": 0.0, "r²SCAN+rVV10": 0.0, "optB88-vdW": 0.0, "RPBE": 0.0}], "agreement": {"margin": 25.0, "all methods but RPBE": {"on_each_member's_sign": {"agree": 0, "disagree": 0, "too_close_to_tell": 3}, "on_each_pair's_order": {"agree": 0, "disagree": 0, "too_close_to_tell": 3}}, "all methods": {"on_each_member's_sign": {"agree": 0, "disagree": 0, "too_close_to_tell": 3}, "on_each_pair's_order": {"agree": 0, "disagree": 0, "too_close_to_tell": 3}}, "r²SCAN+rVV10 against rev-vdW-DF2": {"on_each_member's_sign": {"agree": 0, "disagree": 0, "too_close_to_tell": 3}, "on_each_pair's_order": {"agree": 0, "disagree": 0, "too_close_to_tell": 3}, "mean_difference": 0.0, "mean_absolute_difference_as_percent_of_the_mean_size": null, "mean_absolute_difference_in_changes_between_members_as_percent_of_their_mean_size": null}, "optB88-vdW against rev-vdW-DF2": {"on_each_member's_sign": {"agree": 0, "disagree": 0, "too_close_to_tell": 3}, "on_each_pair's_order": {"agree": 0, "disagree": 0, "too_close_to_tell": 3}, "mean_difference": 0.0, "mean_absolute_difference_as_percent_of_the_mean_size": null, "mean_absolute_difference_in_changes_between_members_as_percent_of_their_mean_size": null}, "RPBE against rev-vdW-DF2": {"on_each_member's_sign": {"agree": 0, "disagree": 0, "too_close_to_tell": 3}, "on_each_pair's_order": {"agree": 0, "disagree": 0, "too_close_to_tell": 3}, "mean_difference": 0.0, "mean_absolute_difference_as_percent_of_the_mean_size": null, "mean_absolute_difference_in_changes_between_members_as_percent_of_their_mean_size": null}}}]}